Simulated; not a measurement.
{"property": "nucleation of a metal on a surface: a small cluster, flat against heaped", "metal": "Sn", "atoms": 3, "substrate": "bare C54-TiSi₂(001)", "series": ["Sn clusters on bare C54-TiSi₂(001), by the number of atoms", "Clusters of 3 atoms on bare C54-TiSi₂(001), by the metal", "Clusters of 3 Sn atoms, by the substrate"], "slab": "The slab was cut from the bulk crystal, with 4 atomic layers. The lowest 2 are held at the bulk's places. Its cell has 96 atoms. This four-layer slab takes a slight (2×1) distortion, which is calculated and not a measured one. This clean face is only metastable. ", "method": "Plane-wave PAW DFT, with a dipole correction, a 3×3 k-mesh and 0.15 eV of Gaussian smearing, from which the energies are extrapolated to none. r²SCAN+rVV10 (cutoff 450 eV) chose the structures. RPBE (420 eV) and PBEsol (420 eV) relaxed those again wherever they give a value, with no wider search. All are on r²SCAN+rVV10's lattice. In the DFT code each final energy had a search for lower electronic states with collinear spins, which doesn't try every magnetic order. There is no spin–orbit, zero-point or thermal term, and no vibrations were calculated. The free atom is in each method's lowest state, which needn't be the real atom's.", "search": "The learned potentials PET-MAD-S v1.6.0 and PET-OMat-S v1.0.0 (with D3) and a third one relaxed 390 random, grown and altered starts, and any that split or came within 4.3 Å of its periodic image was dropped. r²SCAN+rVV10 at 450 eV on a 2×2 k-mesh shifted off Γ began to relax 14 of their low structures, and went on with 5, of which 4 had the full settings. A potential also chose some of the relaxations' steps, but every structure here ends on DFT's own forces (at most 0.06 eV/Å, or 0.08 in the other relaxed methods).", "definitions": "A cluster is heaped if an atom sits on top of others, or stands over 1.2 Å above one and clearly further from the slab, so an upright one counts. Any other is called flat, and can be tilted, puckered or even three-dimensional. Either may be a saddle. One under which a bond of the slab has parted counts apart, as reacted. Reactions, alloying and defects weren't searched for. But for their difference, the energies are of the lower of flat and heaped, and a positive binding is a gain.", "known_errors": "This method missed our own marks against measurements. In r²SCAN+rVV10, dimers' binding on metals had a median error of 47% (0.09 eV; always guessing the measured median gives 34%), too strong in 6 of 14, with the right sign in 10 of 11 changes over 0.1 eV. Lone atoms' binding, nearly all on metals, had a median error of 26% (0.53 eV; always guessing the measured median gives 15%), too strong in 21 of 26, with the right sign in 48 of 62 changes over 0.1 eV. Whether the flat cluster of six is the lower gave the observed wetting in 50 of 59 pairs, and wrongly said 'wets' in 9 and 'does not wet' in 0, while guessing that metals alone are wetted gets 50. No nitride, silica or passivated face was among these. A search of twice the effort from another seed, on 25 random pairs of this sort, ended over 0.1 eV lower for 8 of 129 structures and as much higher for 1 (by at most 1.2 eV, or 11% of that one's binding against free atoms). It found 6 forms that the first hadn't, and missed 3. With a denser mesh (and a metal one layer thicker) or a wider sheet, the binding per atom of 12 clusters of four against free atoms moved by at most 0.09 eV (2%). Heaped less flat moved by at most 0.11 eV (10% of its mean size), but for one case whose new search missed the lowest heap, by 2.0 eV.", "doubts": ["Some of these results are doubtful; see the notes after them."], "energies_eV": {"heaped less flat, for the whole cluster (positive if flat is lower)": {"r²SCAN+rVV10": 2.5, "RPBE": 1.88, "PBEsol": 2.33}, "binding per atom, against lone adatoms": {"r²SCAN+rVV10": -0.15, "RPBE": -0.11, "PBEsol": -0.08}, "binding of the last atom, against a lone adatom": {"r²SCAN+rVV10": -0.28, "RPBE": -0.26, "PBEsol": -0.21}, "binding per atom, against free atoms": {"r²SCAN+rVV10": 3.96, "RPBE": 3.21, "PBEsol": 4.11}}, "agreement_on_the_sign": {"heaped less flat, for the whole cluster (positive if flat is lower)": "all 3 methods agree", "binding per atom, against lone adatoms": "all 3 methods agree"}, "reacted_over_the_lowest_intact_in_r²SCAN+rVV10_eV": -0.11, "structures_in_r²SCAN+rVV10": {"surface_cell_ang": [[12.55, 0.0], [-1.76, 12.49]], "flat": {"shape": "planar", "raised_atoms": 0, "distances_between_neighbours_ang": [2.94, 2.96], "each_atom's_nearest_in_the_slab_ang": ["Si 2.61, Si 2.69, Ti 2.99", "Si 2.81, Si 2.82, Ti 3.10", "Si 2.60, Si 2.68"], "heights_over_the_clean_slab's_highest_atom_but_H_ang": [2.1, 2.37, 2.05], "largest_move_of_a_slab_atom_but_H_ang": 0.36, "bader_charge_e": -0.3, "atoms'_Hirshfeld_moments_muB": [0.0, 0.0, 0.0], "moment_of_the_cell_muB": 0.0, "work_function_eV": 4.14, "binding_within_the_cluster_lifted_off_and_frozen_eV": 4.63, "binding_of_that_frozen_cluster_to_the_slab_eV": 7.26, "distance_to_its_periodic_image_ang": 8.0, "atoms_from_its_middle_ang": ["Sn 1.28 -2.05 -0.07", "Sn -1.13 -0.35 0.20", "Sn -0.16 2.40 -0.13"], "nearest_slab_atoms_ang": ["Si 1.17 3.17 -2.23", "Si 2.78 -1.88 -2.21", "Si -1.30 1.12 -2.19", "Si -0.32 -1.60 -2.19", "Ti 0.77 -4.04 -2.24", "Ti -1.83 3.75 -2.22", "Ti -2.92 -0.93 -2.26", "Ti 1.58 0.54 -2.15"]}, "heaped": {"shape": "planar", "raised_atoms": 1, "distances_between_neighbours_ang": [2.86, 2.87, 3.03], "each_atom's_nearest_in_the_slab_ang": ["Ti 4.84", "Ti 2.83, Si 2.86, Si 2.86", "Si 2.82, Si 2.83, Ti 2.85"], "heights_over_the_clean_slab's_highest_atom_but_H_ang": [4.71, 2.28, 2.28], "largest_move_of_a_slab_atom_but_H_ang": 0.25, "bader_charge_e": -0.27, "atoms'_Hirshfeld_moments_muB": [0.4, 0.0, 0.0], "moment_of_the_cell_muB": 0.5, "work_function_eV": 4.12, "binding_within_the_cluster_lifted_off_and_frozen_eV": 5.56, "binding_of_that_frozen_cluster_to_the_slab_eV": 3.84, "distance_to_its_periodic_image_ang": 9.7, "atoms_from_its_middle_ang": ["Sn -0.02 0.06 1.62", "Sn -1.42 -0.53 -0.81", "Sn 1.44 0.47 -0.81"], "nearest_slab_atoms_ang": ["Si 2.74 -0.61 -3.06", "Ti -0.02 -0.02 -3.22", "Si 1.70 2.12 -3.10", "Si -2.65 0.69 -3.08", "Si -1.64 -2.25 -3.09"]}, "reacted": {"shape": "planar", "distances_between_neighbours_ang": [2.94, 3.07], "each_atom's_nearest_in_the_slab_ang": ["Si 2.61, Si 2.64", "Si 2.69, Ti 3.04", "Si 2.61, Si 2.63"], "heights_over_the_clean_slab's_highest_atom_but_H_ang": [2.04, 2.48, 2.05], "slab_bonds_parted": {"Si–Si": 2}, "largest_move_of_a_slab_atom_but_H_ang": 0.38, "bader_charge_e": -0.2, "atoms'_Hirshfeld_moments_muB": [0.0, 0.0, 0.0], "moment_of_the_cell_muB": 0.0, "work_function_eV": 4.21, "distance_to_its_periodic_image_ang": 9.4, "atoms_from_its_middle_ang": ["Sn -1.45 2.03 -0.15", "Sn -0.78 -0.80 0.29", "Sn 2.23 -1.23 -0.14"], "nearest_slab_atoms_ang": ["Si 3.22 0.02 -2.20", "Si -0.15 2.96 -2.22", "Si 1.10 -2.48 -2.16", "Si -2.62 0.79 -2.17", "Si -1.45 -1.68 -2.16", "Ti -3.10 3.48 -2.24", "Ti 0.46 0.41 -2.21", "Ti 4.00 -2.73 -2.24"]}}, "lone_adatom": {"binding_against_the_free_atom_eV": {"r²SCAN+rVV10": 4.11, "RPBE": 3.32, "PBEsol": 4.2}, "in_r²SCAN+rVV10": {"each_atom's_nearest_in_the_slab_ang": ["Si 2.59, Si 2.59"], "heights_over_the_clean_slab's_highest_atom_but_H_ang": [2.07], "largest_move_of_a_slab_atom_but_H_ang": 0.22, "bader_charge_e": -0.18, "atoms'_Hirshfeld_moments_muB": [0.0], "moment_of_the_cell_muB": 0.0, "work_function_eV": 4.07}}, "free_atom's_unpaired_electrons": {"r²SCAN+rVV10": 2.0, "RPBE": 2.0, "PBEsol": 2.0}, "clean_slab_in_r²SCAN+rVV10": {"work_function_eV": 3.84}, "other_runs": "Those of the lone adatom, the clean slab and the other references are in this pair's record of two atoms, and each smaller cluster's in its own.", "notes_on_the_results": {"doubts": ["With 3 Sn a reacted structure lies lower in r²SCAN+rVV10, so the intact ones that the energies use are only metastable.", "The program questioned the state or energy of the free atom in PBEsol (fractionally_occupied_shell)."]}, "run_times": ["relaxations with a learned potential, and not DFT, 3 runs (99 atoms): 1 to 24 s each on one shared H100.", "search for a cluster's structures on the learned potential PET-MAD-S v1.6.0 (99 atoms): 343 s on 8 vCPUs (Intel Xeon).", "search for a cluster's structures on the learned potential PET-OMat-S v1.0.0 (99 atoms): 306 s on 8 vCPUs (AMD EPYC).", "r²SCAN+rVV10 points of a first look at a cluster, in the DFT code, 8 runs (99 atoms): 10 to 18 s each on one H100.", "r²SCAN+rVV10 points of a first look at a cluster (first steps chosen on PET-MAD-S v1.6.0, corrected to them), in the DFT code, 3 runs (99 atoms): 19 to 23 s each on one H100.", "r²SCAN+rVV10 points of a first look at a cluster (first steps chosen on PET-OMat-S v1.0.0, corrected to them), in the DFT code, 3 runs (99 atoms): 17 s each on one H100.", "r²SCAN+rVV10 points that relax a cluster (first steps chosen on PET-MAD-S v1.6.0, corrected to them), in the DFT code (99 atoms): 17 s on one H100.", "r²SCAN+rVV10 points that relax a cluster, with the search for lower states, in the DFT code, 2 runs (99 atoms): 60 to 108 s each on one H100.", "r²SCAN+rVV10 points that relax a cluster, with the search for lower states (first steps chosen on PET-OMat-S v1.0.0, corrected to them), in the DFT code (99 atoms): 54 s on one H100.", "r²SCAN+rVV10 points that relax a cluster, with the search for lower states (first steps chosen on PET-MAD-S v1.6.0, corrected to them), in the DFT code (99 atoms): 53 s on one H100.", "RPBE points that relax a cluster, with the search for lower states, in the DFT code, 2 runs (99 atoms): 28 to 37 s each on one H100.", "PBEsol points that relax a cluster, with the search for lower states, in the DFT code, 2 runs (99 atoms): 26 to 33 s each on one H100.", "r²SCAN+rVV10 single points of a cluster lifted off its slab, with the search for lower states, in the DFT code, 2 runs (3 atoms): 9 to 11 s each on one H100."]}